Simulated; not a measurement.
{"series": "The slip by 1/2[1 -1 0] on (1 1 0) in rock-salt HfN, by biaxial strain", "what_changes": "the biaxial strain", "about": "These values are gathered from the members' own records, and the series may have further members that aren't given here. A pair of members is compared in the methods that have both. The methods disagree on it if two put it in opposite orders, each by more than any stated margin, and it's otherwise too close to tell if one is within that margin. Signs are counted likewise. A percentage is null where the mean size is within the margin. Agreement between methods doesn't show that they're right.", "quantities": [{"quantity": "the highest energy on the straight path, in mJ/m²", "methods_and_checks": [{"for": ["−2% of biaxial strain", "+2% of biaxial strain"], "about": "r²SCAN relaxed a member in the DFT code, with plane waves and PAW, and any other functional is a single point on that structure, scaled to its own volume but for HSE06 and TASK. The strain lies in the fault's plane, and the crystal is free along the normal. The energy of slip hasn't been checked against measurements. The effect of strain or of carriers hasn't been checked against measurements."}, {"for": ["none"], "about": "r²SCAN relaxed a member in the DFT code, with plane waves and PAW, and any other functional is a single point on that structure, scaled to its own volume but for HSE06 and TASK. The energy of slip hasn't been checked against measurements."}], "members": [{"member": "−2% of biaxial strain", "r2SCAN": 1387.0, "PBEsol": 1500.0, "RPBE": 1169.0, "LDA": 1610.0}, {"member": "none", "r2SCAN": 1368.0, "PBEsol": 1465.0, "RPBE": 1153.0, "LDA": 1570.0}, {"member": "+2% of biaxial strain", "r2SCAN": 1310.0, "PBEsol": 1401.0, "RPBE": 1107.0, "LDA": 1499.0}], "agreement": {"margin": 5.0, "all methods": {"on_each_member's_sign": {"agree": 3, "disagree": 0}, "on_each_pair's_order": {"agree": 3, "disagree": 0}}, "PBEsol against r2SCAN": {"on_each_member's_sign": {"agree": 3, "disagree": 0}, "on_each_pair's_order": {"agree": 3, "disagree": 0}, "mean_difference": 100.0, "mean_absolute_difference_as_percent_of_the_mean_size": 7.4, "mean_absolute_difference_in_changes_between_members_as_percent_of_their_mean_size": 28.6}, "RPBE against r2SCAN": {"on_each_member's_sign": {"agree": 3, "disagree": 0}, "on_each_pair's_order": {"agree": 3, "disagree": 0}, "mean_difference": -212.0, "mean_absolute_difference_as_percent_of_the_mean_size": 15.6, "mean_absolute_difference_in_changes_between_members_as_percent_of_their_mean_size": 19.5}, "LDA against r2SCAN": {"on_each_member's_sign": {"agree": 3, "disagree": 0}, "on_each_pair's_order": {"agree": 3, "disagree": 0}, "mean_difference": 205.0, "mean_absolute_difference_as_percent_of_the_mean_size": 15.1, "mean_absolute_difference_in_changes_between_members_as_percent_of_their_mean_size": 44.2}}}]}